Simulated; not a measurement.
{"title": "Sc dissolved in NbO-type WN", "series": ["Guests in NbO-type WN, between the sites", "Guests in NbO-type WN, on the W site", "Sc in conducting nitrides, between the sites", "Sc in conducting nitrides, on a metal's site"], "method": "Plane-wave PAW DFT in our DFT code, in a neutral periodic cell of the ideal crystal, of fixed size, at 0 K, with no zero-point energy or spin–orbit coupling. The learned potential PET-OMat-S 1.0 proposed starting structures, and gives none of the values. r²SCAN relaxed them with quicker settings: a 2×2×2 k-mesh, a smearing of 0.2 eV, coarser grids, larger cores for a host's late metals, and plane waves that fade out around 390 eV. r²SCAN's energies are single points at those structures, on a 6×6×6 mesh (interpolated from a coarser one) with that cutoff at 510 eV and a search for lower electronic and magnetic states, and are extrapolated from a smearing of 0.1 eV to none. PBEsol, RPBE and optB86b-vdW gave single points on the coarse mesh, with spin only where r²SCAN has moments and with those structures stretched to each one's own lattice, and take r²SCAN's correction for the mesh.", "definitions": "A solution energy is that of putting one guest atom in the crystal, and is positive where that costs energy. The guest comes from hexagonal close-packed Sc. A removed host atom goes to a reservoir at either of two limits. Each is where the host meets that pure element (body-centred cubic W; N₂ gas) or, if that comes first, where the other element's vacancies cost nothing. Each method has its own limits, which are named as in r²SCAN. These are outer bounds, which ignore antisites, the host's other compounds and any that the guest would form. A relaxation volume is by how much the defect would swell a free crystal, from the cell's pressure. The strain energy is roughly what that swelling would take off the solution energy, and hasn't been taken off. A route's highest saddle includes the making of any vacancy, and so is its activation energy in equilibrium, along its easiest direction. Routes and sites that aren't listed aren't compared, and may be lower.", "known_errors": "These solution energies haven't been checked against measurements. Interstitials' barriers in compounds haven't been checked against measurements. In tests, a final mesh 1.6 times as dense moved 9 solution energies by 0.03 eV on average (0.9% of their size, and 0.06 eV at most). Cells of twice the size moved 15 solution energies by 0.05 eV on average (1.4% of their size, and 0.19 eV at most). VASP in our DFT code's place moved 9 solution energies by 0.01 eV on average (0.3% of their size, and 0.03 eV at most).", "doubts": ["Some of these results are doubtful; see the notes after them."], "host": {"name": "NbO-type WN", "structure": "NbO type, which is rock salt with ordered vacancies on a quarter of both sites", "space_group": "Pm-3m (221)", "r²SCAN lattice constants, Å": [4.101, 4.101, 4.101], "r²SCAN bulk modulus, GPa": 371, "supercell": "96 sites, at least 11.6 Å from their images", "formation energy, eV per atom": {"r²SCAN": -0.48, "PBEsol": -0.55, "RPBE": -0.24, "optB86b-vdW": -0.54}, "r²SCAN mean Bader charges, e": {"W": 1.51, "N": -1.51}, "r²SCAN chemical potentials, in eV from the pure elements'": {"W-rich": {"W": 0.0, "N": -0.96}, "N-rich": {"W": -0.96, "N": 0.0}}}, "sites": {"on the W site": {"solution energy, eV": {"against pure W": {"r²SCAN": -0.82, "PBEsol": -0.58, "RPBE": -0.65, "optB86b-vdW": -0.74}, "W-rich": {"r²SCAN": -0.82, "PBEsol": -0.58, "RPBE": -0.65, "optB86b-vdW": -0.74}, "N-rich": {"r²SCAN": -1.78, "PBEsol": -1.67, "RPBE": -1.12, "optB86b-vdW": -1.83}}, "agreement": "r²SCAN, PBEsol, RPBE and optB86b-vdW put its value against pure W from -0.82 to -0.58 eV, a spread of 29% of r²SCAN's value.", "in r²SCAN": {"guest's nearest atoms' distances, Å": {"N": [2.13, 2.13, 2.13, 2.13]}, "guest's Bader charge, e": 1.69, "guest's Bader volume, Å³": 8.5, "guest's moment, μB": 0.0, "relaxation volume, Å³": 3.1, "those distances in the perfect crystal, Å": {"N": [2.05, 2.05, 2.05, 2.05]}, "guest's distance from the site, Å": 0.0, "largest move of a host atom, Å": 0.08, "strain energy of the fixed cell, eV": 0.01, "atoms around the guest (x y z from it, Å)": "N 2.13 0.00 0.00; N -2.13 0.00 0.00; N 0.00 0.00 -2.13; N 0.00 0.00 2.13; W -2.09 2.03 0.00; W -2.09 -2.03 0.00; W 2.09 2.03 0.00; W 2.09 -2.03 0.00; W 0.00 -2.04 -2.09; W 0.00 2.04 -2.10; W 0.00 -2.04 2.09; W 0.00 2.04 2.10"}}, "added, as an interstitial": {"solution energy, eV": {"r²SCAN": -2.51, "PBEsol": -2.81, "RPBE": -2.12, "optB86b-vdW": -2.77}, "agreement": "r²SCAN, PBEsol, RPBE and optB86b-vdW put it from -2.81 to -2.12 eV, a spread of 27% of r²SCAN's value.", "in r²SCAN": {"form": "The guest lies off the sites, 2.05 Å from the nearest.", "guest's nearest atoms' distances, Å": {"N": [2.1, 2.1, 2.1, 2.1, 2.11, 2.11]}, "guest's Bader charge, e": 1.73, "guest's Bader volume, Å³": 7.3, "guest's moment, μB": 0.0, "relaxation volume, Å³": 9.5, "atoms around the guest (x y z from it, Å)": "N 2.10 0.00 0.00; N 0.00 2.10 0.00; N -2.10 0.00 0.00; N 0.00 -2.10 0.00; N 0.00 0.00 2.11; N 0.00 0.00 -2.11; W 0.00 2.10 2.10; W 2.10 0.00 -2.10; W -2.10 0.00 -2.10; W 0.00 -2.10 -2.10; W 0.00 -2.10 2.10; W 2.11 0.00 2.10; W -2.10 0.00 2.10; W 0.00 2.11 -2.10; W 2.12 2.11 0.00; W 2.11 -2.12 0.00; W -2.12 2.12 0.00; W -2.12 -2.12 0.00", "strain energy of the fixed cell, eV": 0.1}}}, "compared": {"W-rich": {"lowest of these sites": {"r²SCAN": "interstitial", "PBEsol": "interstitial", "RPBE": "interstitial", "optB86b-vdW": "interstitial"}, "each route's highest saddle over the guest on its lowest site, eV": {"as an interstitial": {"r²SCAN": 7.39, "PBEsol": 7.37, "RPBE": 6.87, "optB86b-vdW": 7.22}}}, "N-rich": {"lowest of these sites": {"r²SCAN": "interstitial", "PBEsol": "interstitial", "RPBE": "interstitial", "optB86b-vdW": "interstitial"}, "each route's highest saddle over the guest on its lowest site, eV": {"as an interstitial": {"r²SCAN": 7.39, "PBEsol": 7.37, "RPBE": 6.87, "optB86b-vdW": 7.22}}}}, "notes_on_the_results": {"doubts": ["The route as an interstitial has doubts, which its own record lists."]}, "run_times": ["r²SCAN relaxation of the perfect supercell, in our DFT code (96 atoms): 46 s on 16 vCPUs (AMD EPYC).", "r²SCAN single points at the full cutoff, on the fine mesh with a search for lower electronic states, and on the coarse mesh, in our DFT code (96 atoms): 579 s on 16 vCPUs (AMD EPYC).", "single points in PBEsol, RPBE, optB86b-vdW, in our DFT code (96 atoms): 85 s on 8 vCPUs (AMD EPYC).", "relaxations of a reference crystal or molecule in each functional, in our DFT code, 8 runs (1 to 6 atoms): 7 to 20 s each on 8 vCPUs (AMD EPYC).", "a search for single sites' forms with the learned potential PET-OMat-S 1.0, which only proposes structures (96 atoms): 60 s on 4 vCPUs (AMD EPYC).", "r²SCAN relaxations of one site, in our DFT code (96 atoms): 52 s on 8 vCPUs (AMD EPYC 9755).", "r²SCAN single points at the full cutoff, on the fine mesh with a search for lower electronic states, and on the coarse mesh, in our DFT code, 5 runs (96 to 97 atoms): 34 to 50 s each on one H100.", "single points in PBEsol, RPBE, optB86b-vdW, in our DFT code, 2 runs (96 to 97 atoms): 10 to 51 s each on one H100.", "a search for forms and paths with the learned potential PET-OMat-S 1.0, which only proposes structures, 2 runs (97 atoms): 1,065 to 1,541 s each on 8 vCPUs (AMD EPYC, Intel Xeon).", "a stretch of the search for the lowest path, which is many r²SCAN relaxations and elastic bands, in our DFT code, 3 runs (97 atoms): 118 to 217 s each on one H100.", "a search for forms and paths with the learned potential PET-MAD-S 1.6, which only proposes structures (97 atoms): 2,744 s on 8 vCPUs (AMD EPYC)."]}